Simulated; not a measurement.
{"property": "nucleation of a metal on a surface: a small cluster, flat against heaped", "metal": "Ag", "atoms": 2, "substrate": "bare WC(0001), ending in W", "series": ["Ag clusters on bare WC(0001), ending in W, by the number of atoms", "Clusters of 2 atoms on bare WC(0001), ending in W, by the metal", "Clusters of 2 Ag atoms, by the substrate"], "slab": "The slab was cut from the bulk crystal, with 7 atomic layers, and W outermost on both sides. The lowest 3 are held at the bulk's places. Its cell has 84 atoms.", "method": "Plane-wave PAW DFT, with a dipole correction, a 3×3 k-mesh and 0.15 eV of Gaussian smearing, from which the energies are extrapolated to none. r²SCAN+rVV10 (cutoff 450 eV) chose the structures. RPBE (420 eV) and PBEsol (420 eV) relaxed those again wherever they give a value, with no wider search. All are on r²SCAN+rVV10's lattice. In the DFT code each final energy had a search for lower electronic states with collinear spins, which doesn't try every magnetic order. There is no spin–orbit, zero-point or thermal term, and no vibrations were calculated. The free atom is in each method's lowest state, which needn't be the real atom's.", "search": "The learned potentials PET-MAD-S v1.6.0 and PET-OMat-S v1.0.0 (with D3) and a third one relaxed 350 random, grown and altered starts, and any that split or came within 4.3 Å of its periodic image was dropped. r²SCAN+rVV10 at 450 eV on a 2×2 k-mesh shifted off Γ began to relax 11 of their low structures, and went on with 7, of which 2 had the full settings. A potential also chose some of the relaxations' steps, but every structure here ends on DFT's own forces (at most 0.06 eV/Å, or 0.08 in the other relaxed methods).", "definitions": "A cluster is heaped if an atom sits on top of others, or stands over 1.2 Å above one and clearly further from the slab, so an upright one counts. Any other is called flat, and can be tilted, puckered or even three-dimensional. Either may be a saddle. One under which a bond of the slab has parted counts apart, as reacted. Reactions, alloying and defects weren't searched for. But for their difference, the energies are of the lower of flat and heaped, and a positive binding is a gain.", "known_errors": "This method missed our own marks against measurements. In r²SCAN+rVV10, dimers' binding on metals had a median error of 47% (0.09 eV; always guessing the measured median gives 34%), too strong in 6 of 14, with the right sign in 10 of 11 changes over 0.1 eV. Lone atoms' binding, nearly all on metals, had a median error of 26% (0.53 eV; always guessing the measured median gives 15%), too strong in 21 of 26, with the right sign in 48 of 62 changes over 0.1 eV. Whether the flat cluster of six is the lower gave the observed wetting in 50 of 59 pairs, and wrongly said 'wets' in 9 and 'does not wet' in 0, while guessing that metals alone are wetted gets 50. No nitride, silica or passivated face was among these. A search of twice the effort from another seed, on 25 random pairs of this sort, ended over 0.1 eV lower for 8 of 129 structures and as much higher for 1 (by at most 1.2 eV, or 11% of that one's binding against free atoms). It found 6 forms that the first hadn't, and missed 3. With a denser mesh (and a metal one layer thicker) or a wider sheet, the binding per atom of 12 clusters of four against free atoms moved by at most 0.09 eV (2%). Heaped less flat moved by at most 0.11 eV (10% of its mean size), but for one case whose new search missed the lowest heap, by 2.0 eV.", "energies_eV": {"binding per atom, against lone adatoms": {"r²SCAN+rVV10": -0.06, "RPBE": -0.07, "PBEsol": -0.02}, "binding of the last atom, against a lone adatom": {"r²SCAN+rVV10": -0.13, "RPBE": -0.14, "PBEsol": -0.03}, "energy per atom over the bulk metal": {"r²SCAN+rVV10": 0.13, "RPBE": -0.09, "PBEsol": 0.08}, "binding per atom, against free atoms": {"r²SCAN+rVV10": 3.05, "RPBE": 2.11, "PBEsol": 3.01}}, "agreement_on_the_sign": {"binding per atom, against lone adatoms": "too close to tell, as a value is within 0.04 eV of zero"}, "forms_not_found": {"heaped": "Of the heaped structures that r²SCAN+rVV10 followed, 4 became flat."}, "structures_in_r²SCAN+rVV10": {"surface_cell_ang": [[10.07, 0.0], [-5.04, 8.72]], "flat": {"shape": "a line", "raised_atoms": 0, "distances_between_neighbours_ang": [2.9], "each_atom's_nearest_in_the_slab_ang": ["W 2.75, W 2.79, W 2.80", "W 2.75, W 2.79, W 2.80"], "heights_over_the_clean_slab's_highest_atom_but_H_ang": [2.2, 2.2], "largest_move_of_a_slab_atom_but_H_ang": 0.05, "bader_charge_e": -0.45, "atoms'_Hirshfeld_moments_muB": [0.0, 0.0], "moment_of_the_cell_muB": 0.0, "work_function_eV": 3.89, "binding_within_the_cluster_lifted_off_and_frozen_eV": 1.47, "binding_of_that_frozen_cluster_to_the_slab_eV": 4.63, "distance_to_its_periodic_image_ang": 7.7, "atoms_from_its_middle_ang": ["Ag 1.26 0.73 0.00", "Ag -1.26 -0.73 0.00"], "nearest_slab_atoms_ang": ["W -0.43 0.75 -2.17", "W 2.13 -0.76 -2.19", "W -0.40 -2.23 -2.19", "W 2.13 2.21 -2.20", "W -2.98 -0.74 -2.20"]}}, "lone_adatom": {"binding_against_the_free_atom_eV": {"r²SCAN+rVV10": 3.11, "RPBE": 2.18, "PBEsol": 3.02}, "in_r²SCAN+rVV10": {"each_atom's_nearest_in_the_slab_ang": ["W 2.77, W 2.77, W 2.77"], "heights_over_the_clean_slab's_highest_atom_but_H_ang": [2.17], "largest_move_of_a_slab_atom_but_H_ang": 0.05, "bader_charge_e": -0.19, "atoms'_Hirshfeld_moments_muB": [0.0], "moment_of_the_cell_muB": 0.0, "work_function_eV": 4.34}}, "free_atom's_unpaired_electrons": {"r²SCAN+rVV10": 1.0, "RPBE": 1.0, "PBEsol": 1.0}, "bulk_metal_cohesive_energy_eV": {"r²SCAN+rVV10": 3.17, "RPBE": 2.02, "PBEsol": 3.09}, "clean_slab_in_r²SCAN+rVV10": {"work_function_eV": 5.18}, "run_times": ["relaxations with a learned potential, and not DFT, 5 runs (85 to 86 atoms): 1 to 8 s each on one shared H100.", "search for a cluster's structures on the learned potential PET-MAD-S v1.6.0, 2 runs (85 to 86 atoms): 86 to 366 s each on 8 vCPUs (AMD EPYC, Intel Xeon).", "search for a cluster's structures on the learned potential PET-OMat-S v1.0.0, 2 runs (85 to 86 atoms): 60 to 170 s each on 8 vCPUs (Intel Xeon).", "r²SCAN+rVV10 points of a first look at a cluster, in the DFT code, 5 runs (85 to 86 atoms): 59 to 76 s each on 8 vCPUs (AMD EPYC, AMD EPYC 9755, Intel Xeon).", "r²SCAN+rVV10 points of a first look at a cluster (first steps chosen on PET-MAD-S v1.6.0, corrected to them), in the DFT code, 4 runs (85 to 86 atoms): 84 to 95 s each on 8 vCPUs (AMD EPYC, AMD EPYC 9755, Intel Xeon).", "r²SCAN+rVV10 points of a first look at a cluster (first steps chosen on PET-OMat-S v1.0.0, corrected to them), in the DFT code, 8 runs (85 to 86 atoms): 59 to 163 s each on 8 vCPUs (AMD EPYC, AMD EPYC 9755, Intel Xeon).", "r²SCAN+rVV10 points that relax a cluster (first steps chosen on PET-OMat-S v1.0.0, corrected to them), in the DFT code, 3 runs (86 atoms): 218 to 520 s each on 8 vCPUs (AMD EPYC, AMD EPYC 9755, Intel Xeon).", "r²SCAN+rVV10 points that relax a cluster, with the search for lower states, in the DFT code, 2 runs (85 to 86 atoms): 421 to 972 s each on 16 vCPUs (AMD EPYC, Intel Xeon).", "r²SCAN+rVV10 points that relax a cluster, with the search for lower states (first steps chosen on PET-OMat-S v1.0.0, corrected to them), in the DFT code (86 atoms): 526 s on 16 vCPUs (AMD EPYC).", "RPBE points that relax a cluster, with the search for lower states, in the DFT code, 2 runs (85 to 86 atoms): 224 to 618 s each on 16 vCPUs (Intel Xeon).", "PBEsol points that relax a cluster, with the search for lower states, in the DFT code, 2 runs (85 to 86 atoms): 307 to 478 s each on 16 vCPUs (Intel Xeon, Intel Xeon 6975P-C).", "r²SCAN+rVV10 single points of a cluster lifted off its slab, with the search for lower states, in the DFT code (2 atoms): 53 s on 8 vCPUs (Intel Xeon).", "r²SCAN+rVV10 relaxation of a clean slab (84 atoms): 321 s on 16 vCPUs (AMD EPYC).", "test of whether clusters break a slab's bonds, on the learned potential PET-MAD-S v1.6.0 (88 atoms): 58 s on 4 vCPUs (Intel Xeon).", "test of whether clusters break a slab's bonds, on the learned potential PET-OMat-S v1.0.0 (88 atoms): 41 s on 4 vCPUs (Intel Xeon).", "drawing of a cluster's random starts, 14 runs (85 to 90 atoms): 2 to 5 s each on 4 vCPUs (AMD EPYC, Intel Xeon).", "RPBE relaxation of a clean slab, 2 runs (84 atoms): 19 to 276 s each on 16 vCPUs (AMD EPYC).", "PBEsol relaxation of a clean slab, 2 runs (84 atoms): 14 to 209 s each on 16 vCPUs (AMD EPYC).", "r²SCAN+rVV10 single point of a clean slab, with the search for lower states, in the DFT code (84 atoms): 375 s on 16 vCPUs (AMD EPYC).", "r²SCAN+rVV10 states of a free atom in the DFT code (1 atoms): 28 s on 8 vCPUs (AMD EPYC).", "r²SCAN+rVV10 relaxation of a bulk metal in the DFT code (1 atoms): 8 s on 8 vCPUs (AMD EPYC).", "RPBE single point of a clean slab, with the search for lower states, in the DFT code (84 atoms): 190 s on 16 vCPUs (AMD EPYC).", "RPBE states of a free atom in the DFT code (1 atoms): 10 s on 8 vCPUs (AMD EPYC).", "RPBE relaxation of a bulk metal in the DFT code (1 atoms): 8 s on 8 vCPUs (AMD EPYC).", "PBEsol single point of a clean slab, with the search for lower states, in the DFT code (84 atoms): 194 s on 16 vCPUs (AMD EPYC).", "PBEsol states of a free atom in the DFT code (1 atoms): 9 s on 8 vCPUs (AMD EPYC).", "PBEsol relaxation of a bulk metal in the DFT code (1 atoms): 8 s on 8 vCPUs (AMD EPYC)."]}